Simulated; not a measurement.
{"series": "Adsorption of the radicals CH3, NH2, OH and F on a free monolayer of WSe₂", "what_changes": "the element", "about": "These values are gathered from the members' own records, and the series may have further members that aren't given here. A pair of members is compared in the methods that have both. The methods disagree on it if two put it in opposite orders, each by more than any stated margin, and it's otherwise too close to tell if one is within that margin. Signs are counted likewise. A percentage is null where the mean size is within the margin. Agreement between methods doesn't show that they're right.", "quantities": [{"quantity": "adsorption energy, in eV", "methods_and_checks": ["Plane-wave PAW DFT, with one adsorbate in a periodic slab's cell. A learned potential proposed the poses, r²SCAN+rVV10 relaxed the best, and the other functionals took its lowest structure, which they relaxed again on metals and left as it was elsewhere, so another form may be lower in them. Each value is for the lowest structure found in which the adsorbate stays whole, counted from the clean slab and the free adsorbate, and is negative for binding. A member that reacted in every start, or in effect in its lowest structure, is missing. Reactions weren't searched for and no barrier was calculated, so a member with no remark on a lower product may be only metastable too. Members can also differ in their cell, as each one's coverage shows, and unlike surfaces in their slab's thickness and in how fully they're ended."], "members": [{"member": "NH2", "note": "0.7 per nm²; no bond to the surface; its class is unchecked against measurements", "r²SCAN+rVV10": -0.2, "rev-vdW-DF2": -0.26, "RPBE-D3": -0.24, "HSE06-D3": -0.23, "ωB97M-V": -0.18}, {"member": "OH", "note": "0.7 per nm²; O bonded to the surface's Se at 2.17 Å; its class is unchecked against measurements", "r²SCAN+rVV10": -0.54, "rev-vdW-DF2": -0.81, "RPBE-D3": -0.61, "HSE06-D3": -0.42, "ωB97M-V": -0.27}, {"member": "F", "note": "0.7 per nm²; F bonded to the surface's Se at 2.01 Å; its class is unchecked against measurements", "r²SCAN+rVV10": -1.52, "rev-vdW-DF2": -1.89, "RPBE-D3": -1.63, "HSE06-D3": -1.27, "ωB97M-V": -1.15}], "agreement": {"margin": 0.05, "all methods": {"on_each_member's_sign": {"agree": 3, "disagree": 0}, "on_each_pair's_order": {"agree": 3, "disagree": 0}}, "rev-vdW-DF2 against r²SCAN+rVV10": {"on_each_member's_sign": {"agree": 3, "disagree": 0}, "on_each_pair's_order": {"agree": 3, "disagree": 0}, "mean_difference": -0.233, "mean_absolute_difference_as_percent_of_the_mean_size": 31.0, "mean_absolute_difference_in_changes_between_members_as_percent_of_their_mean_size": 23.5}, "RPBE-D3 against r²SCAN+rVV10": {"on_each_member's_sign": {"agree": 3, "disagree": 0}, "on_each_pair's_order": {"agree": 3, "disagree": 0}, "mean_difference": -0.0733, "mean_absolute_difference_as_percent_of_the_mean_size": 9.7, "mean_absolute_difference_in_changes_between_members_as_percent_of_their_mean_size": 5.3}, "HSE06-D3 against r²SCAN+rVV10": {"on_each_member's_sign": {"agree": 3, "disagree": 0}, "on_each_pair's_order": {"agree": 3, "disagree": 0}, "mean_difference": 0.113, "mean_absolute_difference_as_percent_of_the_mean_size": 17.7, "mean_absolute_difference_in_changes_between_members_as_percent_of_their_mean_size": 21.2}, "ωB97M-V against r²SCAN+rVV10": {"on_each_member's_sign": {"agree": 3, "disagree": 0}, "on_each_pair's_order": {"agree": 3, "disagree": 0}, "mean_difference": 0.22, "mean_absolute_difference_as_percent_of_the_mean_size": 29.2, "mean_absolute_difference_in_changes_between_members_as_percent_of_their_mean_size": 26.5}}}]}